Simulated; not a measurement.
{"formula": "VNi9In2", "space_group": "P4/mmm", "property": "orbital make-up of the electronic states", "method": {"name": "r²SCAN, with Löwdin's projections of the states", "program": "our DFT code", "known_error": "In our tests on 61 crystals, our DFT code and VASP agreed within 0.05 eV on a centre and 1 point on a share nine times in ten, but another choice of orbitals often changes a share by 10 to 60% of itself, and typically moves a centre by 0.1 eV, or by 0.3 for an early metal's d and 0.7 for a metal's p."}, "notes": ["Our DFT code projects the states on free atoms' orbitals, made orthogonal by Löwdin's method, and our own script averages over energy, so counts and shares are approximate.", "A shell's centre is the mean energy of the middle 80% of its filled states, over all its element's atoms, and its marks are the means around their 10% and 90% points. Its count includes its share of the bonds, so a formally empty shell has one too.", "Energies are from the Fermi level, and states are counted down to −12 eV, or −17 for V 3d, In 5s and In 5p. A shell may have gaps between its marks, so its centre is a mean and needn't be a level. Weight in a distant band can pull a mark far out, and the centre too.", "Densities of states are of both spins, and are converged to about 5%, except beside narrow peaks and in dips. Those at the Fermi level are averaged over about 0.1 eV, so beside a steep edge they take in its tail.", "The rest of the states lies in shells that aren't named, such as most elements' outer s, or in no orbital, as between the atoms. Most metals' empty p shells aren't projected on, so their neighbours' counts and shares take in part of that weight.", "These states are calculated without spin–orbit coupling, which would split In 5p."], "caution": "The crystal's structure or ground state is in some doubt; see the notes after the results.", "values": {"filled_shells": {"V 3d": {"electrons_per_atom": 3.9, "centre_eV": -2.74, "lower_mark_eV": -4.5, "upper_mark_eV": -0.8}, "Ni 3d": {"electrons_per_atom": 8.9, "centre_eV": -1.85, "lower_mark_eV": -3.6, "upper_mark_eV": -0.6}, "In 5s": {"electrons_per_atom": 1.3, "centre_eV": -6.71, "lower_mark_eV": -9.2, "upper_mark_eV": -2.2}, "In 5p": {"electrons_per_atom": 2.5, "centre_eV": -4.06, "lower_mark_eV": -7.2, "upper_mark_eV": -1.7}}, "states_at_the_fermi_level_per_eV_per_atom": 0.55, "mean_states_per_eV_per_atom_in_ranges_from_the_fermi_level": {"−1.5 to 0 eV": 1.97, "−0.3 to 0 eV": 0.91, "0 to 0.3 eV": 0.34, "0 to 1.5 eV": 0.69}, "shares_at_the_fermi_level_percent": {"Ni 3d": 87, "V 3d": 3, "In 5p": 3, "In 5s": 1, "the rest": 5}, "states_at_the_fermi_level_per_eV_per_atom_of_its_element": {"V 3d": 0.23, "Ni 3d": 0.64, "In 5s": 0.048, "In 5p": 0.093}}, "structure": {"cell": {"a": 3.639, "c": 10.867}, "sites": [["V", "1a", 0, 0, 0], ["Ni", "1c", 0.5, 0.5, 0], ["Ni", "2e", 0, 0.5, 0.5], ["Ni", "2h", 0.5, 0.5, 0.3274], ["Ni", "4i", 0, 0.5, 0.1508], ["In", "2g", 0, 0, 0.3279]], "relaxed_in": "r²SCAN", "starting_structure": "a guess, made by putting other elements into another crystal's structure, and relaxing or resizing it with learned potentials"}, "ground_state": {"method": "r²SCAN", "program": "our DFT code", "energy_above_hull_meV_per_atom": 27, "magnetic_order": "ferromagnetic", "kind_of_order_is_decided_in_this_method": false}, "notes_on_the_results": {"notes": ["Within 1.5 eV of the Fermi level the density of states, per eV and atom and averaged over about 0.1 eV, is highest (3.04) at −1.15 eV. Within 1.5 eV of the Fermi level it is lowest (0.28) at +0.30 eV.", "The remaining notes are on the crystal's structure and ground state.", "The magnetic order is undecided, since the lowest states are too close to rank with confidence. DFT often gives a metal weak moments that the real one lacks, so this one's may not be real."]}, "run_times": {"this_property": ["Our DFT code, r²SCAN single point with density of states (12 atoms, 400 k-points, 1,944-point k-mesh for the density of states, spin-polarised): 71 s on 16 vCPUs (AMD EPYC)."]}}